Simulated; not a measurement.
{"material": "amorphous Si₅₆Mg₃₅Ti₉ oxide", "family": "silicate, aluminate and oxynitride glasses", "design": {"Al": 0, "Mg": 35, "Sr": 0, "La": 0, "Y": 0, "Sc": 0, "Ta": 0, "Ti": 9, "nitrogen": 0}, "nominal_atomic_percent": {"Si": 21.13, "Mg": 13.21, "Ti": 3.4, "O": 62.26}, "method": "One small cell of this glass, which a learned potential quenched from the melt. r²SCAN in the DFT code relaxed the atoms without spin, in a cell whose volume the potential had set, and HSE06 was run on the result. A gap lies between a cell's highest filled and lowest empty levels at Γ, so tail and defect states count. The formation energy is from the elements' crystals and O₂ and N₂ molecules, with no correction. The quench is many orders of magnitude faster than any real melt's, and the glass has no hydrogen or pores, so a deposited film may be denser or lighter. This composition may crystallise or unmix when it is really melted.", "check_against_measurements": "None of these values has been checked against measurements.", "atoms_in_the_cell": {"Mg": 11, "O": 51, "Si": 17, "Ti": 3}, "shows_crystalline_order": false, "formation_energy_ev_per_atom": -2.948, "r2scan_gap_ev": 2.576, "hse06_gap_ev": 3.931, "relaxation": {"converged": true, "steps": 7, "energy_change_ev": -0.157, "largest_force_left_ev_per_angstrom": 0.025}, "structure_from_the_learned_potential": {"cubic_cell_side_angstrom": 10.311, "positions_angstrom": {"Mg": [[10.165, 8.604, 2.462], [5.671, 9.701, 7.091], [10.078, 4.906, 6.674], [1.002, 7.297, 4.736], [10.309, 4.044, 9.683], [1.316, 0.931, 0.998], [4.396, 0.071, 9.832], [8.022, 1.896, 8.351], [3.565, 6.37, 2.98], [6.89, 4.56, 9.529], [8.856, 6.826, 10.07]], "O": [[0.001, 9.026, 4.352], [3.352, 2.158, 4.958], [4.721, 8.985, 5.643], [8.392, 0.663, 0.007], [1.63, 1.866, 7.455], [0.211, 1.193, 5.307], [1.189, 4.362, 2.521], [9.495, 2.864, 7.3], [0.987, 5.022, 8.31], [5.114, 1.474, 0.576], [1.247, 9.089, 1.108], [2.837, 7.719, 4.141], [1.582, 7.491, 9.19], [1.968, 1.754, 2.758], [4.739, 3.444, 6.74], [5.15, 5.857, 9.273], [3.262, 6.395, 7.456], [8.653, 8.646, 9.06], [6.385, 2.947, 8.61], [6.398, 9.089, 0.131], [10.062, 9.54, 6.964], [9.078, 3.706, 3.729], [7.973, 7.859, 6.649], [7.223, 5.532, 3.178], [3.73, 8.381, 0.248], [0.772, 6.729, 6.565], [9.89, 1.832, 1.943], [5.117, 6.606, 1.795], [4.092, 4.931, 4.129], [5.202, 8.121, 8.361], [8.713, 8.503, 1.228], [4.89, 0.889, 8.009], [3.593, 10.174, 3.555], [7.167, 6.159, 0.526], [7.268, 2.027, 2.007], [2.105, 9.62, 5.735], [2.161, 6.581, 1.341], [3.57, 2.921, 8.943], [0.787, 3.592, 5.373], [4.729, 2.292, 2.976], [7.585, 0.075, 7.447], [10.116, 5.613, 0.592], [6.598, 3.497, 4.714], [8.17, 5.739, 8.268], [0.194, 6.735, 3.031], [1.115, 2.547, 10.027], [5.938, 6.149, 6.745], [8.272, 5.397, 5.646], [2.521, 0.547, 9.687], [5.865, 4.059, 1.304], [8.546, 3.196, 10.217]], "Si": [[0.52, 9.913, 5.572], [2.228, 1.988, 8.99], [7.999, 9.383, 0.117], [3.375, 1.464, 3.52], [2.139, 7.968, 0.357], [8.562, 2.005, 1.022], [3.391, 9.103, 4.805], [4.809, 6.611, 7.838], [8.591, 9.134, 7.471], [1.677, 6.434, 7.905], [7.782, 4.481, 4.309], [5.715, 2.417, 1.65], [0.485, 2.37, 6.439], [4.908, 2.523, 8.067], [6.368, 5.544, 1.819], [7.557, 6.293, 6.862], [0.753, 5.795, 1.868]], "Ti": [[4.705, 3.513, 4.92], [5.381, 7.486, 0.017], [0.439, 2.99, 3.449]]}}, "structure_relaxed_by_dft": {"cubic_cell_side_angstrom": 10.311, "positions_angstrom": {"Mg": [[10.129, 8.595, 2.498], [5.653, 9.755, 7.02], [10.053, 4.89, 6.724], [1.005, 7.299, 4.757], [0.032, 4.012, 9.712], [1.349, 0.925, 1.007], [4.464, 0.091, 9.747], [8.013, 1.941, 8.303], [3.603, 6.383, 3.008], [6.863, 4.575, 9.51], [8.869, 6.827, 10.072]], "O": [[0.003, 9.03, 4.372], [3.396, 2.106, 4.982], [4.732, 8.959, 5.595], [8.372, 0.649, 0.034], [1.667, 1.874, 7.478], [0.23, 1.194, 5.338], [1.159, 4.342, 2.549], [9.541, 2.883, 7.324], [0.998, 4.999, 8.329], [5.195, 1.462, 0.518], [1.231, 9.059, 1.135], [2.818, 7.714, 4.133], [1.565, 7.452, 9.222], [1.956, 1.755, 2.787], [4.672, 3.535, 6.737], [5.141, 5.945, 9.248], [3.251, 6.436, 7.441], [8.624, 8.637, 9.049], [6.379, 2.999, 8.544], [6.39, 9.073, 0.142], [10.065, 9.536, 6.978], [9.078, 3.708, 3.745], [7.974, 7.871, 6.638], [7.234, 5.501, 3.151], [3.714, 8.333, 0.282], [0.761, 6.709, 6.583], [9.89, 1.814, 1.94], [5.137, 6.599, 1.799], [4.087, 4.905, 4.122], [5.176, 8.203, 8.343], [8.719, 8.478, 1.209], [4.888, 0.943, 7.928], [3.576, 10.162, 3.53], [7.157, 6.149, 0.498], [7.267, 2.055, 2.026], [2.119, 9.608, 5.744], [2.15, 6.549, 1.386], [3.59, 2.926, 8.965], [0.802, 3.587, 5.383], [4.707, 2.288, 2.938], [7.578, 0.089, 7.432], [10.11, 5.597, 0.608], [6.594, 3.475, 4.728], [8.187, 5.738, 8.244], [0.163, 6.716, 3.063], [1.14, 2.515, 10.04], [5.932, 6.198, 6.746], [8.26, 5.392, 5.643], [2.579, 0.543, 9.707], [5.868, 4.052, 1.271], [8.553, 3.174, 10.203]], "Si": [[0.538, 9.915, 5.588], [2.264, 1.977, 9.013], [7.998, 9.374, 0.116], [3.375, 1.453, 3.529], [2.115, 7.933, 0.387], [8.547, 2.006, 1.037], [3.39, 9.094, 4.786], [4.793, 6.697, 7.808], [8.579, 9.145, 7.461], [1.673, 6.411, 7.914], [7.757, 4.462, 4.307], [5.711, 2.407, 1.636], [0.527, 2.371, 6.464], [4.891, 2.571, 8.025], [6.375, 5.529, 1.797], [7.549, 6.309, 6.853], [0.732, 5.781, 1.899]], "Ti": [[4.692, 3.498, 4.925], [5.358, 7.504, 0.022], [0.432, 2.974, 3.473]]}}, "run_times": ["a learned potential's quench at 7 K/ps in LAMMPS, 4 melts to a run, 4 runs (400 to 403 atoms): 3,190 to 3,964 s each on 4 vCPUs (AMD EPYC).", "a learned potential's quench of 6 small cells in LAMMPS (82 atoms): 230 s on 4 vCPUs (AMD EPYC).", "r²SCAN relaxation, 6 runs (79 to 82 atoms): 28 to 45 s each on 16 vCPUs (AMD EPYC, Intel Xeon).", "r²SCAN single point, 6 runs (79 to 82 atoms): 5 to 14 s each on 16 vCPUs (AMD EPYC, Intel Xeon).", "HSE06 single point, 6 runs (79 to 82 atoms): 14 to 30 s each on 16 vCPUs (AMD EPYC, Intel Xeon)."]}